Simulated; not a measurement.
{"material": "Pm-3m BaSnO₃(110) on Pnma LaScO₃(001)", "family": "junctions of semiconductors and insulators", "design": {"substrate": "LaScO3", "film": "BaSnO3", "fit": 1}, "method": "One abrupt interface between two stoichiometric slabs in vacuum, at 0 K, with the film strained to the substrate. Indices are on the axes of each space group's standard setting. Each crystal was relaxed beforehand in r²SCAN+rVV10 in VASP. The learned potential PET-MAD ranked its faces and endings, and with D3 chose the arrangement, and but for magnetic metals and some other magnets set the film's thinning and inner displacements and each slab's far face, which DFT holds as they are. r²SCAN+rVV10 in our DFT code (PAW, 480 eV, dipole correction) relaxed up to 6 Å on each side of the interface, and the same atoms of each slab alone, for up to three pairs of endings. The values are those of the pair with the highest work of separation less the cost of its two cuts, which is the potential's less what the bare slabs gain in DFT. Band edges are those of the unstrained bulk crystals in HSE06, plus any spin–orbit shift from r²SCAN in VASP, lined up by the atoms' potentials in each slab's middle, and followed to the interface along any field there.", "check_against_measurements": {"summary": "The valence offsets were compared with published measurements on 103 pairs, whatever face was measured, and the conduction offsets on 40, many of them derived from measured gaps. They were 0.91 and 0.93 eV off (root mean square). Half of the valence offsets were within 0.38 eV, but 19 missed by over 1 eV, and the worst by 3.9 eV. Sorted afterwards, those with a face that is said to be made neutral by a partly filled plane, or with a warning of a field, did no better than predicting no change, and those with a gap of over 6 eV were about 1.2 eV off. The work and the dipole are unchecked. About a fifth of the library was added after this comparison: most of its magnets, ordered alloys and semimetals, every crystal of over 24 atoms, and those with Pr, Nd or a noble gas.", "properties": {"valence offset": {"bar": "missed, with a mean error in a change of 0.92 eV, against a bar of 0.35 and 1.76 for predicting no change", "least_change_taken_as_resolved": "0.95 eV"}, "conduction offset": {"bar": "missed, with a mean error in a change of 0.70 eV, against a bar of 0.35 and 1.42 for predicting no change", "least_change_taken_as_resolved": "0.95 eV"}}}, "warnings": ["Nothing tests how far the two crystals would react in time, or whether this interface could be grown. Other faces, endings or oxygen contents can give very different values."], "caution": "Some of these results are doubtful; see the notes after them.", "substrate": {"formula": "LaScO3", "space_group": "Pnma", "lattice_lengths_A": [5.786, 8.083, 5.672], "face": "(001)", "cells_in_the_ending": 1, "outer_planes_before_relaxing": "O, O at 0.5 Å, O at 1.1 Å, La₂Sc₂ at 1.7 Å (the cut goes through a plane of O₂, and leaves it partly filled, with O)", "on_the_relaxed_bare_face": "each element's outermost atom lies at a depth of 0.0 Å for O, 0.9 Å for La and 0.9 Å for Sc", "hse06_gap_eV": 5.84, "r2scan_rvv10_gap_without_spin_orbit_coupling_eV": 4.51, "spin_orbit_coupling_included": true, "bare_ionisation_energy_eV": 7.02, "bare_electron_affinity_eV": 1.18}, "film": {"formula": "BaSnO3", "space_group": "Pm-3m", "lattice_lengths_A": [4.123, 4.123, 4.123], "face": "(110)", "cells_in_the_ending": 1, "outer_planes_before_relaxing": "O, BaSnO at 1.5 Å, O₂ at 2.9 Å (the cut goes through a plane of O₂, and leaves it partly filled, with O)", "on_the_relaxed_bare_face": "each element's outermost atom lies at a depth of 0.0 Å for O, 1.0 Å for Ba and 1.3 Å for Sn", "note": "The lattice lengths are the unstrained crystal's, and the bare levels the strained film's.", "hse06_gap_eV": 2.58, "r2scan_rvv10_gap_without_spin_orbit_coupling_eV": 1.63, "spin_orbit_coupling_included": true, "bare_ionisation_energy_eV": 7.65, "bare_electron_affinity_eV": 5.07}, "fit": "2 cells of BaSnO₃(110) on 1 of LaScO₃(001), with [1-10] along [100], in 46.8 Å² and 140 atoms; the film is strained by −0.8% and −2.0% in the plane and +1.0% along its normal", "values": {"valence_offset_eV": -0.47, "conduction_offset_eV": -3.73, "work_of_separation_J_per_m2": 3.24, "shortest_distance_across_A": 2.03, "interface_dipole_eV": 0.16, "alignment": "staggered (type II), with the lower conduction edge in BaSnO₃ and the higher valence edge in LaScO₃"}, "standard_errors": {"work_of_separation_J_per_m2": 0.06, "interface_dipole_eV": 0.2, "shortest_distance_across_A": 0.02}, "definitions": {"valence_offset_eV": "The film's valence edge less the substrate's.", "conduction_offset_eV": "The film's conduction edge less the substrate's.", "work_of_separation_J_per_m2": "The energy to part the interface into two relaxed slabs, with the film still strained.", "shortest_distance_across_A": "The shortest distance between an atom of the substrate and one of the film.", "interface_dipole_eV": "How far joining raises the film's levels against the substrate's, from where a common vacuum level puts them.", "standard_errors": "Rough allowances for tied endings, a field in a slab, charge in r²SCAN's bands or a semimetal's gap on the k-mesh. They aren't statistical, and leave out the method's own error."}, "search": ["the learned potential PET-MAD, with D3's dispersion, relaxed 32 placings of 2 pairs of endings, and has a work of separation of 3.43 J/m² for this one", "LaScO₃ ends, before relaxing and in one cell of its face, in O, O at 0.5 Å, O at 1.1 Å, La₂Sc₂ at 1.7 Å (the cut goes through a plane of O₂, and leaves it partly filled, with O)", "BaSnO₃ ends, before relaxing and in one cell of its face, in O, BaSnO at 1.5 Å, O₂ at 2.9 Å (the cut goes through a plane of O₂, and leaves it partly filled, with O)"], "other_endings": ["in the same DFT with LaScO₃ ending in O₂, O at 0.6 Å, La₂Sc₂ at 1.2 Å, O at 1.7 Å, which ranks 0.03 J/m² behind: valence offset −0.47 eV, conduction offset −3.73 eV, dipole +0.57 eV and work of separation 3.12 J/m², with a bare ionisation energy of 6.62 eV for LaScO₃ and O–Sc nearest across (its joined cell's furthest atom, of O, moved 0.34 Å)", "another pair of endings ties with the first, in this ranking or in the potential's alone, so its values could have come first"], "bonding": "shortest distance across 2.03 Å (Sn–O, the film's atom first); contacts within 1.17 times their covalent radii and 0.7 Å of both atoms' shortest: Sn–O 4.3 per nm² at 2.03 Å, O–Sc 4.3 per nm² at 2.14 Å, O–La 12.8 per nm² at 2.55–3.06 Å, Ba–O 6.4 per nm² at 2.60–2.69 Å", "structure": {"cell_A": [[5.786, 0.0, 0.0], [0.0, 8.083, 0.0], [0.0, 0.0, 53.76]], "symbols": "O O O La Sc Sc La O O O O O O La Sc Sc La O O O O O O La Sc Sc La O O O O O O La Sc Sc La O O O O O O La Sc Sc La O O O O O O La Sc Sc La O O O O O O La Sc Sc La O O O O Ba Sn O O O Ba Sn O O O Ba Sn O O O Ba Sn O O O Ba Sn O O O Ba Sn O O O Ba Sn O O O Ba Sn O O O Ba Sn O O O Ba Sn O O O Ba Sn O O O Ba Sn O O O Ba Sn O O O Ba Sn O O", "substrate_atoms": 70, "positions_from_the_learned_potential_A": [[3.64, 0.08, 7.03], [1.98, 3.94, 7.1], [0.25, 6.12, 7.54], [3.04, 2.16, 7.99], [5.45, 8.0, 7.99], [0.19, 4.12, 8.02], [2.69, 6.16, 7.94], [5.59, 2.03, 8.27], [4.07, 4.42, 9.07], [4.28, 7.49, 9.48], [1.11, 4.31, 9.77], [1.32, 7.73, 9.52], [2.73, 2.02, 10.3], [5.61, 6.05, 10.78], [2.9, 8.07, 10.86], [2.93, 4.05, 10.84], [0.25, 2.03, 10.86], [3.05, 6.04, 11.42], [4.63, 3.62, 11.97], [4.59, 0.5, 12.05], [1.71, 3.61, 12.51], [1.71, 0.43, 12.51], [0.19, 6.06, 13.1], [3.15, 2.02, 13.61], [0.0, 0.0, 13.67], [0.0, 4.04, 13.67], [2.64, 6.06, 13.73], [5.6, 2.02, 14.23], [4.07, 4.47, 14.83], [4.07, 7.66, 14.83], [1.18, 4.47, 15.35], [1.18, 7.66, 15.35], [2.71, 2.02, 15.94], [5.53, 6.06, 16.44], [2.89, 0.0, 16.51], [2.89, 4.04, 16.51], [0.25, 2.02, 16.57], [3.08, 6.06, 17.07], [4.61, 3.61, 17.66], [4.61, 0.43, 17.66], [1.71, 3.61, 18.18], [1.71, 0.43, 18.18], [0.19, 6.06, 18.78], [3.15, 2.02, 19.28], [0.0, 0.0, 19.34], [0.0, 4.04, 19.34], [2.64, 6.06, 19.4], [5.6, 2.02, 19.91], [4.07, 4.47, 20.5], [4.07, 7.66, 20.5], [1.19, 4.5, 20.98], [1.19, 7.62, 20.98], [2.7, 2.02, 21.57], [5.52, 6.06, 22.14], [2.88, 8.08, 22.16], [2.88, 4.04, 22.16], [0.23, 2.02, 22.29], [3.06, 6.06, 22.76], [4.61, 3.7, 23.27], [4.6, 0.34, 23.28], [1.69, 3.57, 23.77], [1.69, 0.47, 23.77], [0.23, 6.06, 24.49], [3.1, 2.02, 24.99], [0.01, 0.03, 24.98], [0.01, 4.01, 24.98], [2.69, 6.06, 25.11], [5.51, 2.02, 25.28], [1.37, 4.26, 26.49], [1.38, 7.86, 26.49], [4.44, 4.04, 46.73], [5.64, 2.02, 45.7], [2.94, 4.04, 45.48], [2.55, 2.02, 45.64], [1.32, 4.04, 44.21], [4.2, 4.04, 43.91], [2.85, 2.02, 42.56], [5.76, 4.04, 42.6], [5.78, 2.02, 42.6], [4.32, 4.04, 41.12], [1.43, 4.04, 41.12], [5.77, 2.02, 39.65], [2.87, 4.04, 39.65], [2.87, 2.02, 39.65], [1.43, 4.04, 38.18], [4.32, 4.04, 38.18], [2.87, 2.02, 36.71], [5.77, 4.04, 36.71], [5.77, 2.02, 36.71], [4.32, 4.04, 35.24], [1.43, 4.04, 35.24], [5.77, 2.02, 33.77], [2.87, 4.04, 33.77], [2.87, 2.02, 33.77], [1.43, 4.04, 32.29], [4.32, 4.04, 32.29], [2.88, 2.02, 30.9], [5.77, 4.03, 30.84], [5.75, 2.02, 30.88], [4.36, 3.94, 29.29], [1.46, 3.93, 29.38], [0.02, 2.02, 27.93], [2.86, 4.06, 27.88], [2.91, 2.02, 27.51], [4.11, 4.31, 26.22], [4.44, 0.0, 46.73], [5.64, 6.06, 45.7], [2.94, 0.0, 45.48], [2.55, 6.06, 45.64], [1.32, 0.0, 44.21], [4.2, 0.0, 43.91], [2.85, 6.06, 42.56], [5.76, 0.0, 42.6], [5.78, 6.06, 42.6], [4.32, 0.0, 41.12], [1.43, 0.0, 41.12], [5.77, 6.06, 39.65], [2.87, 0.0, 39.65], [2.87, 6.06, 39.65], [1.43, 0.0, 38.18], [4.32, 0.0, 38.18], [2.87, 6.06, 36.71], [5.77, 0.0, 36.71], [5.77, 6.06, 36.71], [4.32, 0.0, 35.24], [1.43, 0.0, 35.24], [5.77, 6.06, 33.77], [2.87, 0.0, 33.77], [2.87, 6.06, 33.77], [1.43, 0.0, 32.29], [4.32, 0.0, 32.29], [2.87, 6.06, 30.87], [5.77, 0.02, 30.84], [5.76, 6.06, 30.73], [4.35, 0.1, 29.29], [1.45, 0.11, 29.37], [5.73, 6.06, 27.95], [2.86, 8.07, 27.88], [2.87, 6.06, 28.07], [4.11, 7.82, 26.22]], "relaxed_positions_A": [[3.64, 0.08, 7.03], [1.98, 3.94, 7.1], [0.25, 6.12, 7.54], [3.04, 2.16, 7.99], [5.45, 8.0, 7.99], [0.19, 4.12, 8.02], [2.69, 6.16, 7.94], [5.59, 2.03, 8.27], [4.07, 4.42, 9.07], [4.28, 7.49, 9.48], [1.11, 4.31, 9.77], [1.32, 7.73, 9.52], [2.73, 2.02, 10.3], [5.61, 6.05, 10.78], [2.9, 8.07, 10.86], [2.93, 4.05, 10.84], [0.25, 2.03, 10.86], [3.05, 6.04, 11.42], [4.63, 3.62, 11.97], [4.59, 0.5, 12.05], [1.71, 3.61, 12.51], [1.71, 0.43, 12.51], [0.19, 6.06, 13.1], [3.15, 2.02, 13.61], [0.0, 0.0, 13.67], [0.0, 4.04, 13.67], [2.64, 6.06, 13.73], [5.6, 2.02, 14.23], [4.07, 4.47, 14.83], [4.07, 7.66, 14.83], [1.18, 4.47, 15.35], [1.18, 7.66, 15.35], [2.71, 2.02, 15.94], [5.53, 6.06, 16.44], [2.89, 0.0, 16.51], [2.89, 4.04, 16.51], [0.25, 2.02, 16.57], [3.08, 6.06, 17.07], [4.61, 3.61, 17.66], [4.61, 0.43, 17.66], [1.71, 3.61, 18.18], [1.71, 0.43, 18.18], [0.19, 6.06, 18.78], [3.15, 2.02, 19.28], [0.0, 0.0, 19.34], [0.0, 4.04, 19.34], [2.64, 6.06, 19.4], [5.6, 2.02, 19.91], [4.07, 4.47, 20.5], [4.07, 7.66, 20.5], [1.18, 4.48, 21.01], [1.18, 7.65, 21.01], [2.72, 2.02, 21.62], [5.53, 6.06, 22.13], [2.89, 8.08, 22.16], [2.89, 4.04, 22.16], [0.24, 2.02, 22.26], [3.05, 6.06, 22.76], [4.6, 3.7, 23.31], [4.6, 0.34, 23.32], [1.71, 3.6, 23.81], [1.71, 0.44, 23.81], [0.22, 6.06, 24.53], [3.11, 2.02, 24.96], [0.02, 0.03, 24.99], [0.02, 4.01, 24.99], [2.69, 6.06, 25.08], [5.54, 2.02, 25.32], [1.37, 4.26, 26.54], [1.37, 7.87, 26.54], [4.44, 4.04, 46.75], [5.65, 2.02, 45.72], [2.95, 4.04, 45.5], [2.55, 2.02, 45.66], [1.33, 4.04, 44.23], [4.2, 4.04, 43.93], [2.85, 2.02, 42.58], [5.77, 4.04, 42.63], [5.79, 2.02, 42.62], [4.33, 4.04, 41.15], [1.43, 4.04, 41.15], [5.77, 2.02, 39.67], [2.88, 4.04, 39.67], [2.88, 2.02, 39.67], [1.43, 4.04, 38.2], [4.33, 4.04, 38.2], [2.88, 2.02, 36.73], [5.77, 4.04, 36.73], [5.77, 2.02, 36.73], [4.33, 4.04, 35.26], [1.43, 4.04, 35.26], [5.77, 2.02, 33.79], [2.88, 4.04, 33.79], [2.88, 2.02, 33.79], [1.43, 4.04, 32.31], [4.33, 4.04, 32.31], [2.89, 2.02, 30.88], [5.77, 4.03, 30.84], [5.75, 2.02, 30.94], [4.36, 3.94, 29.33], [1.47, 3.92, 29.41], [0.02, 2.02, 27.91], [2.87, 4.06, 27.89], [2.93, 2.02, 27.57], [4.12, 4.32, 26.26], [4.44, -0.0, 46.75], [5.65, 6.06, 45.72], [2.95, -0.0, 45.5], [2.55, 6.06, 45.66], [1.33, 0.0, 44.23], [4.2, 0.0, 43.93], [2.85, 6.06, 42.58], [5.77, -0.0, 42.63], [5.79, 6.06, 42.62], [4.33, 0.0, 41.15], [1.43, 0.0, 41.15], [5.77, 6.06, 39.67], [2.88, 0.0, 39.67], [2.88, 6.06, 39.67], [1.43, 0.0, 38.2], [4.33, 0.0, 38.2], [2.88, 6.06, 36.73], [5.77, 0.0, 36.73], [5.77, 6.06, 36.73], [4.33, 0.0, 35.26], [1.43, 0.0, 35.26], [5.77, 6.06, 33.79], [2.88, 0.0, 33.79], [2.88, 6.06, 33.79], [1.43, 0.0, 32.31], [4.33, 0.0, 32.31], [2.87, 6.06, 30.86], [5.77, 0.02, 30.84], [5.77, 6.06, 30.78], [4.35, 0.11, 29.33], [1.46, 0.12, 29.41], [5.72, 6.06, 27.93], [2.87, 8.06, 27.89], [2.88, 6.06, 28.14], [4.12, 7.81, 26.26]], "largest_force_eV_per_A": 0.046}, "notes_on_the_results": {"warnings": ["LaScO₃'s bare levels, and so the dipole, are those of its partly filled plane, and may be far from a real surface's. So may the line-up, where the crystals hardly bond.", "BaSnO₃'s bare levels, and so the dipole, are those of its partly filled plane, and may be far from a real surface's. So may the line-up, where the crystals hardly bond.", "The joined cell has rearranged, moving an atom of O in LaScO₃ by 2.7 Å, and another search could end elsewhere.", "Alone, the slab of LaScO₃ has rearranged, moving an atom of O by 1.3 Å. Its bare levels are that slab's, and the work is measured against it."]}, "run_times": ["structure search with the learned potential PET-MAD and D3 (140 atoms): 386 s on 16 vCPUs (AMD EPYC).", "r²SCAN+rVV10 potentials and edges of a bulk crystal in our DFT code, 2 runs (5 to 20 atoms): 8 to 11 s each on 16 vCPUs (AMD EPYC).", "HSE06 band edges of a bulk crystal in our DFT code (20 atoms): 10 s on 60 vCPUs (AMD EPYC).", "HSE06 band edges of a bulk crystal in our DFT code (5 atoms): 6 s on 16 vCPUs (AMD EPYC).", "r²SCAN+rVV10 relaxation of a slab in our DFT code, 5 runs (70 to 140 atoms): 66 to 475 s each on 16 vCPUs (Intel Xeon).", "r²SCAN+rVV10 single point of a slab in our DFT code, 5 runs (70 to 140 atoms): 50 to 258 s each on 16 vCPUs (Intel Xeon)."]}